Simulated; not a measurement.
{"material": "P4₂/mnm NiF₂(100) on Fm-3m CaF₂(110)", "family": "junctions of semiconductors and insulators", "design": {"substrate": "CaF2", "film": "NiF2", "fit": 1}, "method": "One abrupt interface between two stoichiometric slabs in vacuum, at 0 K, with the film strained to the substrate. Indices are on the axes of each space group's standard setting. Each crystal was relaxed beforehand in r²SCAN+rVV10 in VASP. The learned potential PET-MAD ranked its faces and endings, and with D3 chose the arrangement, and but for magnetic metals and some other magnets set the film's thinning and inner displacements and each slab's far face, which DFT holds as they are. r²SCAN+rVV10 in our DFT code (PAW, 480 eV, dipole correction) relaxed up to 6 Å on each side of the interface, and the same atoms of each slab alone, for up to three pairs of endings. The values are those of the pair with the highest work of separation less the cost of its two cuts, which is the potential's less what the bare slabs gain in DFT. Band edges are those of the unstrained bulk crystals in HSE06, plus any spin–orbit shift from r²SCAN in VASP, lined up by the atoms' potentials in each slab's middle, and followed to the interface along any field there.", "check_against_measurements": {"summary": "The valence offsets were compared with published measurements on 103 pairs, whatever face was measured, and the conduction offsets on 40, many of them derived from measured gaps. They were 0.91 and 0.93 eV off (root mean square). Half of the valence offsets were within 0.38 eV, but 19 missed by over 1 eV, and the worst by 3.9 eV. Sorted afterwards, those with a face that is said to be made neutral by a partly filled plane, or with a warning of a field, did no better than predicting no change, and those with a gap of over 6 eV were about 1.2 eV off. The work and the dipole are unchecked. About a fifth of the library was added after this comparison: most of its magnets, ordered alloys and semimetals, every crystal of over 24 atoms, and those with Pr, Nd or a noble gas.", "properties": {"valence offset": {"bar": "missed, with a mean error in a change of 0.92 eV, against a bar of 0.35 and 1.76 for predicting no change", "least_change_taken_as_resolved": "0.95 eV"}, "conduction offset": {"bar": "missed, with a mean error in a change of 0.70 eV, against a bar of 0.35 and 1.42 for predicting no change", "least_change_taken_as_resolved": "0.95 eV"}}}, "known_limit": "Our DFT code often warns that a k-mesh, which is shifted off Γ, lacks the crystal's symmetry. For 107 bulk crystals with that warning, the HSE06 gaps were within 0.1 eV of VASP's. Its effect on the slabs is untested.", "warnings": ["HSE06 can miss a magnet's gap by over 1 eV. It makes those of iron(III)'s and chromium(III)'s oxides too wide, and those of manganese(II)'s compounds too narrow.", "Nothing tests how far the two crystals would react in time, or whether this interface could be grown. Other faces, endings or oxygen contents can give very different values."], "caution": "Some of these results are doubtful; see the notes after them.", "substrate": {"formula": "CaF2", "space_group": "Fm-3m", "lattice_lengths_A": [5.427, 5.427, 5.427], "face": "(110)", "cells_in_the_ending": 1, "outer_planes_before_relaxing": "CaF₂, CaF₂ at 1.9 Å", "on_the_relaxed_bare_face": "each element's outermost atom lies at a depth of 0.0 Å for F and 0.2 Å for Ca", "hse06_gap_eV": 9.49, "r2scan_rvv10_gap_without_spin_orbit_coupling_eV": 7.94, "spin_orbit_coupling_included": false, "bare_ionisation_energy_eV": 8.77, "bare_electron_affinity_eV": -0.72}, "film": {"formula": "NiF2", "space_group": "P4_2/mnm", "lattice_lengths_A": [4.618, 4.618, 3.058], "face": "(100)", "cells_in_the_ending": 1, "outer_planes_before_relaxing": "F, Ni at 0.9 Å, F at 1.8 Å, F at 2.3 Å", "on_the_relaxed_bare_face": "each element's outermost atom lies at a depth of 0.0 Å for F and 0.9 Å for Ni", "space_group_note": "The group is that without the spins. The cell was relaxed in a magnetic order of lower symmetry.", "note": "The lattice lengths are the unstrained crystal's, and the bare levels the strained film's.", "hse06_gap_eV": 5.99, "r2scan_rvv10_gap_without_spin_orbit_coupling_eV": 3.04, "spin_orbit_coupling_included": false, "bare_ionisation_energy_eV": 9.28, "bare_electron_affinity_eV": 3.29}, "fit": "3 cells of NiF₂(100) on 2 of CaF₂(110), with [01-1] along [001], in 41.6 Å² and 132 atoms; the film is strained by +2.5% and −4.1% in the plane and +1.6% along its normal", "values": {"valence_offset_eV": 1.04, "conduction_offset_eV": -2.46, "work_of_separation_J_per_m2": 0.73, "shortest_distance_across_A": 1.87, "interface_dipole_eV": 1.55, "alignment": "straddling (type I), with the lower conduction edge in NiF₂ and the higher valence edge in NiF₂"}, "standard_errors": {}, "definitions": {"valence_offset_eV": "The film's valence edge less the substrate's.", "conduction_offset_eV": "The film's conduction edge less the substrate's.", "work_of_separation_J_per_m2": "The energy to part the interface into two relaxed slabs, with the film still strained.", "shortest_distance_across_A": "The shortest distance between an atom of the substrate and one of the film.", "interface_dipole_eV": "How far joining raises the film's levels against the substrate's, from where a common vacuum level puts them."}, "search": ["the learned potential PET-MAD, with D3's dispersion, relaxed 32 placings, and has a work of separation of 0.76 J/m² for this one", "CaF₂ ends, before relaxing and in one cell of its face, in CaF₂, CaF₂ at 1.9 Å", "NiF₂ ends, before relaxing and in one cell of its face, in F, Ni at 0.9 Å, F at 1.8 Å, F at 2.3 Å", "the potential has no spin, and was given Mg in place of Ni"], "other_endings": [], "bonding": "shortest distance across 1.87 Å (Ni–F, the film's atom first); contacts within 1.17 times their covalent radii and 0.7 Å of both atoms' shortest: Ni–F 4.8 per nm² at 1.87–1.97 Å, F–Ca 9.6 per nm² at 2.24–2.37 Å", "magnetism": ["bulk NiF₂ is antiferromagnetic, with 1.7 µB on Ni, which came lowest from 7 collinear starts in VASP's r²SCAN before it was relaxed, by 14 meV for each magnetic atom; longer and non-collinear orders weren't tried, and the real crystal's may differ", "in our DFT code's spheres, which differ from VASP's, its magnetic atoms nearest the interface have 1.6 to 1.7 µB on Ni, against 1.7 µB on Ni at the bare face; inside the slab they have 1.7 µB on Ni", "NiF₂'s cells are counted as magnetic ones, and its slab's moments needn't cancel", "with spins started as in the bulk, the joined cell has 0.0 µB, and its parts 0.0"], "moments_of_the_structures_atoms_bohr_magnetons": [-0.0, -0.0, 0.0, -0.0, -0.0, 0.0, 0.0, -0.0, -0.0, -0.0, 0.0, -0.0, -0.0, 0.0, -0.0, 0.0, -0.0, 0.0, -0.0, 0.0, 0.0, 0.0, 0.0, 0.0, 0.0, 0.0, 0.0, 0.0, 0.04, 0.0, 0.0, -0.0, -0.0, -0.0, -0.0, 0.0, 0.0, 0.0, 0.0, 0.0, 0.0, -0.0, -0.0, 0.0, 0.0, -0.0, 0.0, 0.0, 0.0, 0.0, -0.0, 0.0, 0.0, 0.0, 0.0, 0.0, 0.0, -0.0, 0.0, 0.05, -0.09, -1.68, -0.02, 0.02, 1.69, 0.03, -0.03, -1.7, -0.03, 0.03, 1.7, 0.03, -0.03, -1.7, -0.03, 0.03, 1.7, 0.03, -0.04, -1.71, -0.04, 0.03, 1.65, 0.08, -0.09, -1.68, -0.02, 0.02, 1.69, 0.03, -0.03, -1.7, -0.03, 0.03, 1.7, 0.03, -0.03, -1.7, -0.03, 0.03, 1.7, 0.03, -0.03, -1.69, -0.04, 0.04, 1.67, 0.05, -0.09, -1.68, -0.02, 0.02, 1.69, 0.03, -0.03, -1.7, -0.03, 0.03, 1.7, 0.03, -0.03, -1.7, -0.03, 0.03, 1.7, 0.03, -0.03, -1.7, -0.03, 0.04, 1.71, 0.09], "structure": {"cell_A": [[0.0, 5.427, 0.0], [-7.675, 0.0, 0.0], [0.0, 0.0, 50.4]], "symbols": "Ca F F Ca F F Ca F F Ca F F Ca F F Ca F F Ca F F Ca F F Ca F F Ca F F Ca F F Ca F F Ca F F Ca F F Ca F F Ca F F Ca F F Ca F F Ca F F Ca F F F Ni F F Ni F F Ni F F Ni F F Ni F F Ni F F Ni F F Ni F F Ni F F Ni F F Ni F F Ni F F Ni F F Ni F F Ni F F Ni F F Ni F F Ni F F Ni F F Ni F F Ni F F Ni F F Ni F F Ni F", "substrate_atoms": 60, "positions_from_the_learned_potential_A": [[-1.92, 2.71, 6.83], [-3.83, 4.0, 6.65], [-3.83, 1.43, 6.64], [-3.84, 5.43, 8.5], [-1.92, 1.35, 8.6], [-1.92, 4.08, 8.6], [-1.92, 2.71, 10.52], [-3.84, 4.07, 10.49], [-3.84, 1.35, 10.49], [-3.84, 0.0, 12.42], [-1.92, 1.36, 12.42], [-1.92, 4.07, 12.42], [-1.92, 2.71, 14.33], [-3.84, 4.07, 14.33], [-3.84, 1.36, 14.33], [-3.84, 0.0, 16.25], [-1.92, 1.36, 16.25], [-1.92, 4.07, 16.25], [-1.92, 2.71, 18.17], [-3.84, 4.07, 18.17], [-3.84, 1.36, 18.17], [-3.8, 0.02, 20.09], [-1.93, 1.31, 20.01], [-1.91, 4.02, 20.23], [-1.93, 2.98, 22.3], [-4.12, 4.24, 22.05], [-3.71, 1.55, 22.06], [-3.97, 0.12, 23.89], [-1.03, 1.98, 24.67], [-1.94, 5.1, 23.13], [-5.75, 2.71, 6.83], [-7.67, 4.0, 6.65], [-7.67, 1.43, 6.64], [-7.67, 5.43, 8.5], [-5.75, 1.35, 8.6], [-5.75, 4.08, 8.6], [-5.76, 2.71, 10.52], [-7.67, 4.07, 10.49], [-7.67, 1.35, 10.49], [0.0, 0.0, 12.42], [-5.76, 1.36, 12.42], [-5.76, 4.07, 12.42], [-5.76, 2.71, 14.33], [0.0, 4.07, 14.33], [-7.67, 1.36, 14.33], [-7.67, 0.0, 16.25], [-5.76, 1.36, 16.25], [-5.76, 4.07, 16.25], [-5.76, 2.71, 18.17], [-7.67, 4.07, 18.17], [0.0, 1.36, 18.17], [-0.03, 0.02, 20.08], [-5.73, 1.31, 20.11], [-5.77, 4.06, 20.01], [-5.73, 2.7, 21.89], [-7.42, 4.19, 22.1], [-0.09, 1.57, 21.9], [-7.6, 0.27, 23.73], [-5.75, 1.55, 23.83], [-3.47, 3.52, 24.72], [-3.09, 4.21, 43.76], [-4.01, 0.19, 42.82], [-2.12, 0.15, 41.98], [-4.71, 4.63, 41.31], [-1.41, 1.15, 40.46], [-3.22, 1.31, 39.6], [-3.22, 4.02, 39.01], [-3.98, 0.24, 38.14], [-2.18, 0.06, 37.23], [-4.74, 4.58, 36.7], [-1.42, 1.15, 35.79], [-3.21, 1.33, 34.89], [-3.21, 4.04, 34.35], [-3.98, 0.24, 33.45], [-2.18, 0.06, 32.54], [-4.74, 4.58, 32.01], [-1.42, 1.15, 31.1], [-3.23, 1.32, 30.21], [-3.24, 4.03, 29.64], [-3.96, 0.25, 28.72], [-2.11, 0.12, 27.98], [-4.75, 4.51, 27.28], [-3.85, 2.91, 26.43], [-3.35, 1.09, 25.84], [-5.64, 0.59, 43.76], [-6.57, 2.0, 42.82], [-4.68, 1.96, 41.98], [-7.26, 1.01, 41.31], [-3.97, 2.96, 40.46], [-5.78, 3.12, 39.6], [-5.78, 0.41, 39.01], [-6.53, 2.05, 38.14], [-4.74, 1.87, 37.23], [-7.3, 0.97, 36.7], [-3.98, 2.96, 35.79], [-5.77, 3.14, 34.89], [-5.77, 0.42, 34.35], [-6.53, 2.05, 33.45], [-4.74, 1.87, 32.54], [-7.3, 0.97, 32.01], [-3.98, 2.96, 31.1], [-5.78, 3.11, 30.25], [-5.78, 0.38, 29.61], [-6.53, 2.06, 28.81], [-4.76, 1.91, 27.88], [-7.23, 1.14, 27.24], [-6.6, 4.83, 26.6], [-5.92, 4.56, 24.87], [-0.53, 2.4, 43.76], [-1.45, 3.81, 42.82], [-7.24, 3.77, 41.98], [-2.15, 2.82, 41.31], [-6.53, 4.77, 40.46], [-0.66, 4.92, 39.6], [-0.66, 2.22, 39.01], [-1.42, 3.86, 38.14], [-7.3, 3.68, 37.23], [-2.19, 2.78, 36.7], [-6.53, 4.77, 35.79], [-0.65, 4.94, 34.89], [-0.65, 2.23, 34.35], [-1.42, 3.86, 33.45], [-7.3, 3.68, 32.54], [-2.19, 2.78, 32.01], [-6.53, 4.77, 31.1], [-0.66, 4.93, 30.25], [-0.66, 2.22, 29.67], [-1.42, 3.87, 28.8], [-7.26, 3.73, 28.0], [-2.12, 2.81, 27.33], [-1.46, 1.18, 26.38], [-0.68, 4.93, 25.76]], "relaxed_positions_A": [[-1.92, 2.71, 6.83], [-3.83, 4.0, 6.65], [-3.83, 1.43, 6.64], [-3.84, 5.43, 8.5], [-1.92, 1.35, 8.6], [-1.92, 4.08, 8.6], [-1.92, 2.71, 10.52], [-3.84, 4.07, 10.49], [-3.84, 1.35, 10.49], [-3.84, 0.0, 12.42], [-1.92, 1.36, 12.42], [-1.92, 4.07, 12.42], [-1.92, 2.71, 14.33], [-3.84, 4.07, 14.33], [-3.84, 1.36, 14.33], [-3.84, 0.0, 16.25], [-1.92, 1.36, 16.25], [-1.92, 4.07, 16.25], [-1.92, 2.71, 18.17], [-3.84, 4.07, 18.17], [-3.84, 1.36, 18.17], [-3.79, 0.03, 20.09], [-1.93, 1.31, 20.01], [-1.91, 4.02, 20.23], [-1.93, 2.99, 22.29], [-4.12, 4.23, 22.05], [-3.71, 1.55, 22.04], [-3.96, 0.12, 23.87], [-1.02, 2.01, 24.66], [-1.93, 5.11, 23.11], [-5.75, 2.71, 6.83], [-7.67, 4.0, 6.65], [-7.67, 1.43, 6.64], [-7.67, 5.43, 8.5], [-5.75, 1.35, 8.6], [-5.75, 4.08, 8.6], [-5.76, 2.71, 10.52], [-7.67, 4.07, 10.49], [-7.67, 1.35, 10.49], [0.0, 0.0, 12.42], [-5.76, 1.36, 12.42], [-5.76, 4.07, 12.42], [-5.76, 2.71, 14.33], [0.0, 4.07, 14.33], [-7.67, 1.36, 14.33], [-7.67, 0.0, 16.25], [-5.76, 1.36, 16.25], [-5.76, 4.07, 16.25], [-5.76, 2.71, 18.17], [-7.67, 4.07, 18.17], [0.0, 1.36, 18.17], [-0.03, 0.02, 20.08], [-5.73, 1.32, 20.11], [-5.77, 4.06, 20.01], [-5.73, 2.71, 21.88], [-7.41, 4.2, 22.1], [-0.09, 1.58, 21.9], [-7.6, 0.3, 23.73], [-5.74, 1.55, 23.82], [-3.42, 3.52, 24.69], [-3.09, 4.21, 43.8], [-4.02, 0.19, 42.86], [-2.13, 0.15, 42.02], [-4.71, 4.63, 41.35], [-1.42, 1.15, 40.5], [-3.23, 1.3, 39.64], [-3.23, 4.02, 39.05], [-3.98, 0.24, 38.18], [-2.19, 0.06, 37.27], [-4.75, 4.58, 36.74], [-1.42, 1.15, 35.83], [-3.22, 1.32, 34.93], [-3.21, 4.04, 34.39], [-3.98, 0.24, 33.49], [-2.19, 0.06, 32.58], [-4.75, 4.58, 32.05], [-1.42, 1.15, 31.14], [-3.24, 1.31, 30.25], [-3.25, 4.02, 29.65], [-3.97, 0.24, 28.74], [-2.11, 0.14, 28.0], [-4.74, 4.53, 27.24], [-3.9, 2.88, 26.38], [-3.34, 1.08, 25.8], [-5.65, 0.59, 43.8], [-6.57, 2.0, 42.86], [-4.68, 1.96, 42.02], [-7.27, 1.01, 41.35], [-3.98, 2.96, 40.5], [-5.79, 3.11, 39.64], [-5.79, 0.4, 39.05], [-6.54, 2.05, 38.18], [-4.75, 1.87, 37.27], [-7.31, 0.96, 36.74], [-3.98, 2.95, 35.83], [-5.77, 3.13, 34.93], [-5.77, 0.42, 34.39], [-6.54, 2.05, 33.49], [-4.75, 1.87, 32.58], [-7.31, 0.96, 32.05], [-3.98, 2.95, 31.14], [-5.79, 3.1, 30.29], [-5.79, 0.37, 29.63], [-6.53, 2.06, 28.81], [-4.73, 1.93, 27.92], [-7.22, 1.12, 27.22], [-6.6, 4.77, 26.54], [-5.9, 4.54, 24.78], [-0.53, 2.4, 43.8], [-1.46, 3.81, 42.86], [-7.24, 3.77, 42.02], [-2.15, 2.82, 41.35], [-6.54, 4.76, 40.5], [-0.67, 4.92, 39.64], [-0.67, 2.21, 39.05], [-1.42, 3.86, 38.18], [-7.31, 3.68, 37.27], [-2.19, 2.77, 36.74], [-6.54, 4.76, 35.83], [-0.66, 4.94, 34.93], [-0.66, 2.23, 34.39], [-1.42, 3.86, 33.49], [-7.31, 3.68, 32.58], [-2.19, 2.77, 32.05], [-6.54, 4.76, 31.14], [-0.67, 4.92, 30.29], [-0.67, 2.21, 29.67], [-1.44, 3.87, 28.81], [-7.26, 3.76, 28.04], [-2.15, 2.84, 27.3], [-1.45, 1.18, 26.4], [-0.7, 4.89, 25.73]], "largest_force_eV_per_A": 0.05}, "notes_on_the_results": {"warnings": ["The joined cell has rearranged, moving an atom of F in CaF₂ by 2.5 Å and an atom of F in NiF₂ by 1.6 Å, and another search could end elsewhere.", "The crystals have begun to react or mix, and the values include that. These atoms have lost at least half of their shortest bonds to their own crystal, and are bonded to the other: 1 F of NiF₂ (from Ni to Ca)."]}, "run_times": ["structure search with the learned potential PET-MAD and D3 (132 atoms): 360 s on 16 vCPUs (AMD EPYC).", "r²SCAN+rVV10 potentials and edges of a bulk crystal in our DFT code, 2 runs (3 to 6 atoms): 6 to 9 s each on 16 vCPUs (AMD EPYC, Intel Xeon).", "HSE06 band edges of a bulk crystal in our DFT code, 2 runs (3 to 6 atoms): 5 to 16 s each on 16 vCPUs (Intel Xeon).", "r²SCAN+rVV10 relaxation of a slab in our DFT code, 3 runs (60 to 132 atoms): 43 to 588 s each on 16 vCPUs (AMD EPYC).", "r²SCAN+rVV10 single point of a slab in our DFT code, 3 runs (60 to 132 atoms): 35 to 662 s each on 16 vCPUs (AMD EPYC, Intel Xeon)."]}